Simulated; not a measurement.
{"series": "Adsorption of light diatomic gases on a free sheet of graphene", "what_changes": "the molecule", "about": "These values are gathered from the members' own records, and the series may have further members that aren't given here. A pair of members is compared in the methods that have both. The methods disagree on it if two put it in opposite orders, each by more than any stated margin, and it's otherwise too close to tell if one is within that margin. Signs are counted likewise. A percentage is null where the mean size is within the margin. Agreement between methods doesn't show that they're right.", "quantities": [{"quantity": "adsorption energy, in eV", "methods_and_checks": ["Plane-wave PAW DFT, with one adsorbate in a periodic slab's cell. A learned potential proposed the poses, r²SCAN+rVV10 relaxed the best, and the other functionals took its lowest structure, which they relaxed again on metals and left as it was elsewhere, so another form may be lower in them. Each value is for the lowest structure found in which the adsorbate stays whole, counted from the clean slab and the free adsorbate, and is negative for binding. A member that reacted in every start, or in effect in its lowest structure, is missing. Reactions weren't searched for and no barrier was calculated, so a member with no remark on a lower product may be only metastable too. Members can also differ in their cell, as each one's coverage shows, and unlike surfaces in their slab's thickness and in how fully they're ended."], "members": [{"member": "H2", "note": "0.8 per nm²; no bond to the surface", "r²SCAN+rVV10": -0.05, "rev-vdW-DF2": -0.05, "RPBE-D3": -0.07}, {"member": "N2", "note": "0.8 per nm²; no bond to the surface", "r²SCAN+rVV10": -0.12, "rev-vdW-DF2": -0.11, "RPBE-D3": -0.12}, {"member": "CO", "note": "0.8 per nm²; no bond to the surface", "r²SCAN+rVV10": -0.13, "rev-vdW-DF2": -0.12, "RPBE-D3": -0.13}, {"member": "NO", "note": "0.8 per nm²; no bond to the surface; its class is unchecked against measurements", "r²SCAN+rVV10": -0.16, "rev-vdW-DF2": -0.14, "RPBE-D3": -0.12}, {"member": "O2", "note": "0.8 per nm²; no bond to the surface; its class is unchecked against measurements", "r²SCAN+rVV10": -0.12, "rev-vdW-DF2": -0.11, "RPBE-D3": -0.1}], "agreement": {"margin": 0.05, "all methods": {"on_each_member's_sign": {"agree": 4, "disagree": 0, "too_close_to_tell": 1}, "on_each_pair's_order": {"agree": 1, "disagree": 0, "too_close_to_tell": 9}}, "rev-vdW-DF2 against r²SCAN+rVV10": {"on_each_member's_sign": {"agree": 4, "disagree": 0, "too_close_to_tell": 1}, "on_each_pair's_order": {"agree": 4, "disagree": 0, "too_close_to_tell": 6}, "mean_difference": 0.01, "mean_absolute_difference_as_percent_of_the_mean_size": 8.6, "mean_absolute_difference_in_changes_between_members_as_percent_of_their_mean_size": null}, "RPBE-D3 against r²SCAN+rVV10": {"on_each_member's_sign": {"agree": 4, "disagree": 0, "too_close_to_tell": 1}, "on_each_pair's_order": {"agree": 1, "disagree": 0, "too_close_to_tell": 9}, "mean_difference": 0.008, "mean_absolute_difference_as_percent_of_the_mean_size": 13.8, "mean_absolute_difference_in_changes_between_members_as_percent_of_their_mean_size": null}}}]}